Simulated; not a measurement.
{"reaction": "Ti(CH3)2Cp2 + AlCl3 → Ti(CH3)2CpCl + AlCpCl2", "what": "Exchange of ligands in the gas: Cp on Ti changes places with Cl on the Al of AlCl3.", "abbreviations": {"Cp": "cyclopentadienyl, C5H5"}, "about": "One reaction of two uncharged molecules in the gas. The first is a precursor for atomic layer or chemical vapour deposition, a fragment of one or the product of its earlier exchanges, and the other a co-reactant, etchant, by-product or radical that it may meet. Such reactions run where doses overlap, and are only analogues of those on a surface. The reaction was listed by rule, so the same pair may react faster in another way, and its molecules may never have been made. Each is taken as a monomer, though some, such as BH3 and many of Al's, dimerise. Formulas show which atoms are joined, and no multiple bonds.", "method": {"program": "PySCF 2.15.1, in Gaussian basis sets with density fitting. Elements beyond Kr have scalar-relativistic core potentials, and lighter ones no relativity.", "search": "The learned potential OrbMol-v2 searched each molecule's shapes, conformers and spins. It sought the path from random guesses with the bonds half made, and by drawing the free molecules together, and followed each saddle down on both sides. Isomers of one complex are taken to interconvert freely.", "structures": "The lowest few forms of each molecule and the lowest path's saddles were relaxed in ωB97X-D3(BJ), in def2-TZVP with def2-SVP on C and H. So were that path's intermediates, and the reactants' complex and the deepest one where the potential binds them by over 34 kJ/mol, in one whole spin. That functional also gave the harmonic vibrations (by finite differences), the dipoles, the Mayer bond orders and the Hirshfeld charges, whose free atoms are spherical, spin-restricted Hartree–Fock ones.", "energies": "Single points on those structures in def2-TZVPD, with no counterpoise correction. ωB97M-V is the main method, and each molecule has the spin that is lowest in it. Open shells are unrestricted, and so is a singlet saddle, pair's complex or molecule with a partly filled d shell, where ωB97X-D3(BJ) finds that lower. Those states were tested for stability only in that functional, from which the others start. The d⁰ molecules of Cr, Ru and Os were tested too, unless a doubt says otherwise, but are taken as open shells only where all four functionals prefer that by 8 kJ/mol or more, since exact exchange favours it. Other singlet molecules are restricted and untested. r²SCAN has no exact exchange, and usually puts barriers too low. Spin–orbit coupling is left out, but for the levels of free O, OH and halogen atoms, which are from separate first-order PBE0 runs in our DFT code.", "thermal_terms": "Ideal gases at 1 bar, of rigid rotors with unscaled harmonic vibrations, each in one conformer. The entropy of modes under about 100 cm⁻¹ is damped by Grimme's formula. All the methods share these terms.", "rates": "Transition-state theory from the free reactants over each saddle, with Eckart's tunnelling. That is in series with their meeting, as hard spheres 5 Å across, and with the products' parting, by detailed balance with such a meeting (or for a single product, with its falling apart at kT/h). They're forward rates, in the limit of high pressure, with any complex in a steady state. An error of 10 kJ/mol changes one eightfold at 300 °C. The shared entropies' error can be tenfold too, and isn't in the spread."}, "known_errors": ["Against measurements on small molecules, ωB97M-V missed three of our five marks. Its reaction enthalpies are off by 7 kJ/mol on average (8%) in 27 cases with no transition metal, which passed, and by 20 (24%) in 14 with one, which missed. Its 16 rates of abstraction are off threefold on average, which passed. Its 12 other rates are off twentyfold, and their changes between like cases by 106%, which missed. The worst are its only two of transition metals: Ti(NMe2)4 with NH3 is ten million times too slow, for no known reason, and Fe(CO)4 with H2, which changes spin, 20,000 times too fast. Its 20 activation energies are off by 7 kJ/mol (42%), which missed. In that order CCSD(T), which lacks that Ti case, is off by 6%, 16%, elevenfold, eightfold and 21%. Four more cases have no calculated rate. Nearly all the rates are of silanes and germanes, and none is of Mo, W, Ru, Rh or Ir, nor of an exchange between centres, a silylation, an addition to an oxo or a transfer of O.", "In 47 random cases with a rate, most of them small, a separate search from other random starts gave one over ten times higher in 1 (2%), by 300,000 times, and over ten times lower in 2.", "DFT refines only the potential's lowest saddle for a stage, unless that fails. "], "molecules": {"Ti(CH3)2Cp2": {"spin": "singlet", "reacting_bonds": ["Ti–C 2.36 Å, order 0.42; summed over that group's 5 donor atoms, 1.91"], "dipole_D": 1.65, "symmetry_number": 2}, "AlCl3": {"spin": "singlet", "reacting_bonds": ["Al–Cl 2.07 Å, order 1.27"], "charges_e": ["Al +0.54"], "dipole_D": 0.0, "symmetry_number": 6}, "Ti(CH3)2CpCl": {"spin": "singlet", "reacting_bonds": ["Ti–Cl 2.23 Å, order 1.08"], "dipole_D": 2.97, "symmetry_number": 1}, "AlCpCl2": {"spin": "singlet", "reacting_bonds": ["Al–C 2.19 Å, order 0.47; summed over that group's 5 donor atoms, 2.18"], "charges_e": ["Al +0.46"], "dipole_D": 4.17, "symmetry_number": 1}}, "reaction_enthalpy_at_298_K_kJ_mol": {"ωB97M-V": 28.9, "PW6B95-D3(BJ)": 28.6, "PBE0-D3(BJ)": 19.0, "r²SCAN-D4": 19.1, "range": "9.9 kJ/mol, 41% of their mean size", "signs": "agree"}, "of_which_zero_point_kJ_mol": -8.6, "ωB97M-V_reaction_free_energy_at_1_bar_kJ_mol": {"100 °C": 9.5, "200 °C": 4.5, "300 °C": -0.6, "400 °C": -5.7}, "paths": [{"whole_spin": "singlet", "tries": 192, "path": "The lowest found. A lower one may exist.", "stages": [{"imaginary_mode_cm-1": "46i", "enthalpy_over_the_free_reactants_at_298_K_kJ_mol": {"ωB97M-V": 22.5, "PW6B95-D3(BJ)": 25.5, "PBE0-D3(BJ)": 10.2, "r²SCAN-D4": 12.3, "range": "15.3 kJ/mol, 87% of their mean size", "signs": "agree"}, "of_which_zero_point_kJ_mol": -5.0, "entropy_at_298_K_J_mol_K": -166.9, "parting": ["Ti–C 2.32 Å, order 0.44; summed over that group's 5 donor atoms, 0.89", "Al–Cl 2.12 Å, order 1.05"], "forming": ["Ti–Cl 3.83 Å, order 0.07", "Al–C 2.10 Å, order 0.57; summed over that group's 5 donor atoms, 0.68"], "other_bonds_between_the_two": ["H–Al 2.19 Å, order 0.12"], "charge_on_the_first_reactants_atoms_e": 0.34, "structure_Å": "Ti 0.00 0.00 0.00; C 0.33 0.82 1.87; H 0.63 1.86 1.68; H 1.09 0.32 2.49; H -0.63 0.82 2.42; C 1.91 0.57 -0.64; H 2.14 0.26 -1.67; H 2.69 0.18 0.03; H 1.92 1.67 -0.59; C -0.93 1.15 -1.78; H -0.10 0.85 -2.43; C -0.90 2.25 -0.82; H -0.04 2.87 -0.58; C -2.19 2.43 -0.34; H -2.51 3.18 0.37; C -3.05 1.44 -0.96; H -4.06 1.73 -1.30; C -2.23 0.67 -1.85; H -2.59 -0.13 -2.50; C 0.96 -2.07 -0.56; H 1.88 -2.12 -1.15; C -0.36 -2.04 -1.07; H -0.64 -2.05 -2.12; C -1.25 -1.96 0.03; H -2.34 -1.91 -0.03; C -0.48 -1.95 1.22; H -0.87 -1.86 2.23; C 0.89 -2.01 0.85; H 1.73 -1.97 1.53; Al -4.23 0.43 0.46; Cl -4.90 -1.29 -0.61; Cl -3.13 -0.08 2.20; Cl -5.74 1.85 0.91"}, {"saddle_between": "an intermediate with both the old and the new bonds and the products' complex, by descents in DFT", "imaginary_mode_cm-1": "137i", "enthalpy_over_the_free_reactants_at_298_K_kJ_mol": {"ωB97M-V": 18.5, "PW6B95-D3(BJ)": 13.4, "PBE0-D3(BJ)": 8.8, "r²SCAN-D4": 15.4, "range": "9.7 kJ/mol, 69% of their mean size", "signs": "agree"}, "of_which_zero_point_kJ_mol": -6.3, "entropy_at_298_K_J_mol_K": -156.6, "parting": ["Ti–C 3.56 Å, order 0.04", "Al–Cl 2.37 Å, order 0.53"], "forming": ["Ti–Cl 2.36 Å, order 0.72", "Al–C 2.11 Å, order 0.55; summed over that group's 5 donor atoms, 1.80"], "charge_on_the_first_reactants_atoms_e": 0.21, "structure_Å": "Ti 0.00 0.00 0.00; C 0.94 0.01 1.83; H 1.81 0.67 1.98; H 0.12 0.31 2.51; H 1.24 -1.02 2.07; C -1.19 -1.64 0.30; H -1.78 -1.26 1.15; H -0.67 -2.56 0.59; H -1.86 -1.84 -0.55; C 1.91 -1.09 -0.79; H 2.43 -1.80 -0.14; C 2.17 0.30 -0.87; H 2.92 0.85 -0.30; C 1.25 0.86 -1.78; H 1.15 1.92 -2.03; C 0.43 -0.19 -2.27; H -0.41 -0.07 -2.96; C 0.84 -1.40 -1.67; H 0.42 -2.38 -1.84; C -1.15 4.97 1.24; H -1.86 5.75 0.97; C -1.04 4.35 2.53; H -1.57 4.64 3.43; C -0.01 3.35 2.43; H 0.30 2.69 3.24; C 0.47 3.35 1.11; H 1.23 2.68 0.71; C -0.24 4.34 0.37; H -0.13 4.54 -0.70; Al -2.05 2.88 1.40; Cl -3.99 3.55 0.80; Cl -1.67 1.57 -0.54; Cl -2.39 1.18 2.70"}], "lowest_complexes_found": [{"what": "the reactants' complex", "enthalpy_over_the_free_reactants_at_298_K_kJ_mol": {"ωB97M-V": -92.3, "PW6B95-D3(BJ)": -96.9, "PBE0-D3(BJ)": -102.5, "r²SCAN-D4": -95.8, "range": "10.2 kJ/mol, 11% of their mean size", "signs": "agree"}, "entropy_at_298_K_J_mol_K": -165.8, "parting": ["Ti–C 2.34 Å, order 0.46; summed over that group's 5 donor atoms, 2.12", "Al–Cl 2.13 Å, order 1.10"], "forming": ["Ti–Cl 5.00 Å, order 0.00", "Al–C 4.30 Å, order 0.00"], "other_bonds_between_the_two": ["C–Al 2.11 Å, order 0.62", "H–Al 2.12 Å, order 0.13"], "charge_on_the_first_reactants_atoms_e": 0.39}, {"what": "an intermediate with both the old and the new bonds", "enthalpy_over_the_free_reactants_at_298_K_kJ_mol": {"ωB97M-V": -12.3, "PW6B95-D3(BJ)": -9.6, "PBE0-D3(BJ)": -21.4, "r²SCAN-D4": -16.5, "range": "11.8 kJ/mol, 79% of their mean size", "signs": "agree"}, "entropy_at_298_K_J_mol_K": -171.6, "parting": ["Ti–C 2.46 Å, order 0.38; summed over that group's 5 donor atoms, 0.56", "Al–Cl 2.20 Å, order 0.80"], "forming": ["Ti–Cl 2.53 Å, order 0.54", "Al–C 2.05 Å, order 0.67; summed over that group's 5 donor atoms, 0.98"], "charge_on_the_first_reactants_atoms_e": 0.19}]}], "rates": {"°C": [100, 200, 300, 400], "log10_rate_constant_cm3_per_molecule_and_s": {"ωB97M-V": [-18.5, -17.7, -17.2, -16.9], "PW6B95-D3(BJ)": [-18.9, -18.0, -17.5, -17.1], "PBE0-D3(BJ)": [-16.8, -16.4, -16.2, -16.0], "r²SCAN-D4": [-17.3, -16.8, -16.5, -16.2], "range": [2.1, 1.6, 1.3, 1.1]}, "ωB97M-V_log10_chance_per_collision": [-8.8, -8.2, -7.7, -7.4], "ωB97M-V_limited_at_300_°C_by": "a saddle", "ωB97M-V_tunnelling_factor_at_the_highest_saddle": [1.0, 1.0, 1.0, 1.0]}, "doubts": ["Some of these results are doubtful; see the notes after them."], "notes_on_the_results": {"doubts": ["DFT didn't confirm the potential's lowest saddle for a stage of the singlet path, so the one given is from its next, which was up to 39 kJ/mol higher."]}, "run_times": ["search over shapes, conformers and spins, with the learned potential OrbMol-v2 (29 atoms): 190 s on 16 vCPUs (AMD EPYC).", "ωB97X-D3(BJ) relaxations and vibrations, and single points in four functionals, in PySCF, 3 runs (13 to 29 atoms): 547 to 4,002 s each on 8 vCPUs (AMD EPYC).", "search over shapes, conformers and spins, with the learned potential OrbMol-v2, 3 runs (4 to 20 atoms): 13 to 120 s each on 4 vCPUs (AMD EPYC).", "ωB97X-D3(BJ) relaxations and vibrations, and single points in four functionals, in PySCF (4 atoms): 68 s on 4 vCPUs (AMD EPYC).", "search for a reaction's path, with the learned potential OrbMol-v2, 2 runs (33 atoms): 2,218 to 3,010 s each on 16 vCPUs (AMD EPYC, Intel Xeon).", "ωB97X-D3(BJ) saddle search and vibrations, and single points in four functionals, in PySCF, 2 runs (33 atoms): 6,527 to 31,053 s each on 32 vCPUs (AMD EPYC).", "ωB97X-D3(BJ) descents from a saddle, in PySCF (33 atoms): 4,899 s on 32 vCPUs (AMD EPYC).", "ωB97X-D3(BJ) relaxation of a complex, its vibrations, and single points in four functionals, in PySCF, 2 runs (33 atoms): 4,946 to 5,660 s each on 32 vCPUs (AMD EPYC)."]}